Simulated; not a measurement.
{"series": "Ordered monolayers: R = octyl; bare rutile GeO₂(110); 2.80 molecules per nm²", "what_changes": "the head", "about": "These values are gathered from the members' own records, and the series may have further members that aren't given here. A pair of members is compared in the methods that have both. The methods disagree on it if two put it in opposite orders, each by more than any stated margin, and it's otherwise too close to tell if one is within that margin. Signs are counted likewise. A percentage is null where the mean size is within the margin. Agreement between methods doesn't show that they're right.", "quantities": [{"quantity": "the energy of the equation, per molecule, in eV", "methods_and_checks": ["Plane-wave PAW DFT in VASP 6.6.1, at 0 K with no vibrations. rev-vdW-DF2 relaxed the structures, and r²SCAN+rVV10, optB88-vdW and BEEF-vdW are single points on those. These calculations missed our marks against measured monolayers, as their changes of work function are off by 69 to 87%, mostly too negative, and their energies are unchecked. A second, harder search of 55 random layers found a packing over 0.1 eV lower for 3 of them, by up to 0.3 eV (16%). It moved their changes of work function, which depend strongly on the packing, by about 0.14 eV (12%) on average, and by up to 1.6 eV."], "members": [{"member": "R–COOH → RCOO* + H*", "rev-vdW-DF2": -2.52, "r²SCAN+rVV10": -2.91, "optB88-vdW": -2.86, "BEEF-vdW": -1.99}, {"member": "R–NH₂ → RNH₂*", "rev-vdW-DF2": -2.41, "r²SCAN+rVV10": -2.62, "optB88-vdW": -2.73, "BEEF-vdW": -1.85}, {"member": "R–OH → RO* + H*", "rev-vdW-DF2": -2.1, "r²SCAN+rVV10": -2.31, "optB88-vdW": -2.42, "BEEF-vdW": -1.58}, {"member": "R–PO(OH)₂ → RPO₃H* + H*", "rev-vdW-DF2": -3.53, "r²SCAN+rVV10": -4.01, "optB88-vdW": -3.9, "BEEF-vdW": -2.73}, {"member": "R–SH → RS* + H*", "rev-vdW-DF2": -2.06, "r²SCAN+rVV10": -2.22, "optB88-vdW": -2.36, "BEEF-vdW": -1.61}, {"member": "R–SO₃H → RSO₃* + H*", "rev-vdW-DF2": -2.87, "r²SCAN+rVV10": -3.3, "optB88-vdW": -3.26, "BEEF-vdW": -2.3}], "agreement": {"margin": 0.1, "all methods": {"on_each_member's_sign": {"agree": 6, "disagree": 0}, "on_each_pair's_order": {"agree": 14, "disagree": 0, "too_close_to_tell": 1}}, "r²SCAN+rVV10 against rev-vdW-DF2": {"on_each_member's_sign": {"agree": 6, "disagree": 0}, "on_each_pair's_order": {"agree": 14, "disagree": 0, "too_close_to_tell": 1}, "mean_difference": -0.313, "mean_absolute_difference_as_percent_of_the_mean_size": 12.1, "mean_absolute_difference_in_changes_between_members_as_percent_of_their_mean_size": 25.0}, "optB88-vdW against rev-vdW-DF2": {"on_each_member's_sign": {"agree": 6, "disagree": 0}, "on_each_pair's_order": {"agree": 14, "disagree": 0, "too_close_to_tell": 1}, "mean_difference": -0.34, "mean_absolute_difference_as_percent_of_the_mean_size": 13.2, "mean_absolute_difference_in_changes_between_members_as_percent_of_their_mean_size": 6.3}, "BEEF-vdW against rev-vdW-DF2": {"on_each_member's_sign": {"agree": 6, "disagree": 0}, "on_each_pair's_order": {"agree": 14, "disagree": 0, "too_close_to_tell": 1}, "mean_difference": 0.572, "mean_absolute_difference_as_percent_of_the_mean_size": 22.1, "mean_absolute_difference_in_changes_between_members_as_percent_of_their_mean_size": 19.8}}}, {"quantity": "the change of work function, in eV", "methods_and_checks": ["Plane-wave PAW DFT in VASP 6.6.1, at 0 K with no vibrations. rev-vdW-DF2 relaxed the structures, and r²SCAN+rVV10, optB88-vdW and BEEF-vdW are single points on those. These calculations missed our marks against measured monolayers, as their changes of work function are off by 69 to 87%, mostly too negative, and their energies are unchecked. A second, harder search of 55 random layers found a packing over 0.1 eV lower for 3 of them, by up to 0.3 eV (16%). It moved their changes of work function, which depend strongly on the packing, by about 0.14 eV (12%) on average, and by up to 1.6 eV."], "members": [{"member": "R–COOH → RCOO* + H*", "rev-vdW-DF2": -2.6, "r²SCAN+rVV10": -2.69, "optB88-vdW": -2.6, "BEEF-vdW": -2.54}, {"member": "R–NH₂ → RNH₂*", "rev-vdW-DF2": -2.78, "r²SCAN+rVV10": -2.84, "optB88-vdW": -2.78, "BEEF-vdW": -2.77}, {"member": "R–OH → RO* + H*", "rev-vdW-DF2": -1.66, "r²SCAN+rVV10": -1.69, "optB88-vdW": -1.65, "BEEF-vdW": -1.6}, {"member": "R–PO(OH)₂ → RPO₃H* + H*", "rev-vdW-DF2": -2.38, "r²SCAN+rVV10": -2.43, "optB88-vdW": -2.37, "BEEF-vdW": -2.33}, {"member": "R–SH → RS* + H*", "rev-vdW-DF2": -1.78, "r²SCAN+rVV10": -1.8, "optB88-vdW": -1.78, "BEEF-vdW": -1.73}, {"member": "R–SO₃H → RSO₃* + H*", "rev-vdW-DF2": -1.87, "r²SCAN+rVV10": -1.92, "optB88-vdW": -1.87, "BEEF-vdW": -1.82}], "agreement": {"margin": 0.3, "all methods": {"on_each_member's_sign": {"agree": 6, "disagree": 0}, "on_each_pair's_order": {"agree": 10, "disagree": 0, "too_close_to_tell": 5}}, "r²SCAN+rVV10 against rev-vdW-DF2": {"on_each_member's_sign": {"agree": 6, "disagree": 0}, "on_each_pair's_order": {"agree": 10, "disagree": 0, "too_close_to_tell": 5}, "mean_difference": -0.05, "mean_absolute_difference_as_percent_of_the_mean_size": 2.3, "mean_absolute_difference_in_changes_between_members_as_percent_of_their_mean_size": 5.1}, "optB88-vdW against rev-vdW-DF2": {"on_each_member's_sign": {"agree": 6, "disagree": 0}, "on_each_pair's_order": {"agree": 10, "disagree": 0, "too_close_to_tell": 5}, "mean_difference": 0.00333, "mean_absolute_difference_as_percent_of_the_mean_size": 0.2, "mean_absolute_difference_in_changes_between_members_as_percent_of_their_mean_size": 0.9}, "BEEF-vdW against rev-vdW-DF2": {"on_each_member's_sign": {"agree": 6, "disagree": 0}, "on_each_pair's_order": {"agree": 10, "disagree": 0, "too_close_to_tell": 5}, "mean_difference": 0.0467, "mean_absolute_difference_as_percent_of_the_mean_size": 2.1, "mean_absolute_difference_in_changes_between_members_as_percent_of_their_mean_size": 3.3}}}]}